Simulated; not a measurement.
{"formula": "CsCr3Se3", "space_group": "P6_3/m", "property": "altermagnetism and spin splitting", "method": {"name": "r²SCAN", "program": "dft", "known_error": "Its classing of a given order agreed with a second analysis for all 137 antiferromagnets in our tests, so it is as sure as the calculated order and structure."}, "notes": ["In the calculated order, spins are opposed in all of the Cr–Cr pairs at 2.86 Å and in none at 3.02 Å. The real crystal's pattern can be another.", "The remaining notes are on the crystal's structure and ground state.", "r²SCAN can choose the wrong magnetic order, or give one to a crystal that really has none."], "caution": "The crystal's structure or ground state is in some doubt; see the notes after the results.", "values": {"is_altermagnet": false, "largest_spin_moment_within_a_sphere_μB": 3.25}, "structure": {"cell": {"a": 9.642, "c": 4.542}, "sites": [["Cs", "2c", "1/3", "2/3", 0.25], ["Cr", "6h", 0.0294, 0.1935, 0.25], ["Se", "6h", 0.3251, 0.2749, 0.25]], "relaxed_in": "r²SCAN", "starting_structure": "a guess, made by putting other elements into another crystal's structure, and relaxing or resizing it with learned potentials"}, "ground_state": {"method": "r²SCAN", "program": "dft", "energy_above_hull_meV_per_atom": 0, "magnetic_order": "antiferromagnetic"}, "notes_on_the_results": {"notes": ["It isn't an altermagnet, since an inversion takes one spin's atoms to the other's, which makes the two spins' bands the same at every k-point. None of the orders that were searched is one.", "The remaining notes are on the crystal's structure and ground state.", "Without a U, the gap in r²SCAN of a compound with moments on an open d shell can be several times too narrow."]}}